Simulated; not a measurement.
{"material": "P6₃/m Nb₃Te₄(10-10) on Immm Na₂PtO₂(001)", "family": "metals on semiconductors and insulators", "design": {"substrate": "Na2PtO2", "film": "Nb3Te4", "fit": 1}, "method": "One abrupt interface between two stoichiometric slabs in vacuum, at 0 K, with the film strained to the substrate. Indices are on the axes of each space group's standard setting. Each crystal was relaxed beforehand in r²SCAN+rVV10 in VASP. The learned potential PET-MAD ranked its faces and endings, and with D3 chose the arrangement, and but for magnetic metals and some other magnets set the film's thinning and inner displacements and each slab's far face, which DFT holds as they are. r²SCAN+rVV10 in our DFT code (PAW, 480 eV, dipole correction) relaxed up to 6 Å on each side of the interface, and the same atoms of each slab alone, for up to three pairs of endings. The values are those of the pair with the highest work of separation less the cost of its two cuts, which is the potential's less what the bare slabs gain in DFT. Band edges are those of the unstrained bulk crystals in HSE06, plus any spin–orbit shift from r²SCAN in VASP, lined up by the atoms' potentials in each slab's middle, and followed to the interface along any field there.", "check_against_measurements": {"summary": "The barriers were compared with published measurements on 249 pairs, whatever face was measured and with a pair's two barriers related by its measured gap, and were 0.45 eV off for electrons and 0.53 for holes (root mean square), with the largest misses on wide gaps. Their differences between two substrates under one metal beat predicting none, though for electrons only narrowly without the gaps of over 5 eV, but those between two metals on one substrate didn't: they were 0.44 eV off against 0.38, though 70% of those measured at 0.2 eV or more had the right sign. The works were compared with those of 62 pairs, mostly from liquid drops on ceramics or glass and then raised by 28% (the median by which the solid metals' calculated surface energies exceed their liquids' measured surface tensions), and were 0.76 J/m² too high on average, most of all on nitrides, SiC and diamond, and their differences were worse than predicting none (1.04 against 0.54 J/m²). The dipole is unchecked. Where two metals' barriers were calculated to differ by 0.65 eV or more, the measured difference was typically a third of that, so a ranking of metals is the calculation's, and may not hold in real contacts. The 25 electron barriers that were calculated at 0.6 eV or less, with 1.5 eV or more for holes, were 0.5 eV too low on average. About a fifth of the library was added after this comparison: most of its magnets, ordered alloys and semimetals, every crystal of over 24 atoms, and those with Pr, Nd or a noble gas. Eleven electron barriers with those metals, seven of them Cr's, were then 0.77 eV off, or 0.43 without Cr on BN, which was 2.2 eV too low. Three more were stopped unfinished.", "properties": {"electron barrier": {"bar": "missed, with an error in a change of substrate of 0.63 eV, against a bar of 0.40 and 1.31 for predicting no change", "least_change_taken_as_resolved": "0.65 eV"}, "hole barrier": {"bar": "missed, with an error in a change of substrate of 0.80 eV, against a bar of 0.40 and 1.71 for predicting no change", "least_change_taken_as_resolved": "0.8 eV"}}, "failed": {"a barrier's change between two metals on one substrate": "an error of 0.44 eV, against a bar of 0.40 and 0.38 for predicting no change", "work of separation": "an error in a change of 1.04 J/m², against a bar of 0.45 and 0.54 for predicting no change"}}, "known_limit": "Against measurements of liquid metals on crystals with a gap, this method's works of separation did worse than predicting no change. They are those of ideal, clean faces, and can be many times the measured ones, above all on diamond, SiC and nitrides. Our DFT code often warns that a k-mesh, which is shifted off Γ, lacks the crystal's symmetry. For 107 bulk crystals with that warning, the HSE06 gaps were within 0.1 eV of VASP's. Its effect on the slabs is untested.", "warnings": ["Nothing tests how far the two crystals would react in time, or whether this interface could be grown. Other faces, endings or oxygen contents can give very different values."], "substrate": {"formula": "Na2PtO2", "space_group": "Immm", "lattice_lengths_A": [3.136, 4.539, 9.351], "face": "(001)", "cells_in_the_ending": 1, "outer_planes_before_relaxing": "Na, O at 0.3 Å, Pt at 1.6 Å, O at 3.0 Å", "on_the_relaxed_bare_face": "each element's outermost atom lies at a depth of 0.0 Å for Na, 0.2 Å for O and 1.5 Å for Pt", "hse06_gap_eV": 3.19, "r2scan_rvv10_gap_without_spin_orbit_coupling_eV": 1.97, "spin_orbit_coupling_included": true, "bare_ionisation_energy_eV": 3.62, "bare_electron_affinity_eV": 0.43}, "film": {"formula": "Nb3Te4", "space_group": "P6_3/m", "lattice_lengths_A": [10.752, 10.752, 3.648], "face": "(10-10)", "cells_in_the_ending": 1, "outer_planes_before_relaxing": "Nb, Te at 0.3 Å, Te at 1.5 Å, Nb at 1.9 Å", "on_the_relaxed_bare_face": "each element's outermost atom lies at a depth of 0.0 Å for Nb and 0.0 Å for Te", "note": "The lattice lengths are the unstrained crystal's, and the bare levels the strained film's.", "bare_work_function_eV": 3.68}, "fit": "3 cells of Nb₃Te₄(10-10) on 8 of Na₂PtO₂(001), with [1-21-3] along [110], in 113.9 Å² and 244 atoms; the film is strained by +1.0% and −4.2% in the plane and +1.4% along its normal", "values": {"electron_barrier_eV": 1.23, "hole_barrier_eV": 1.96, "work_of_separation_J_per_m2": 0.85, "shortest_distance_across_A": 2.09, "interface_dipole_eV": 2.01}, "standard_errors": {}, "definitions": {"electron_barrier_eV": "The substrate's conduction edge less the Fermi level.", "hole_barrier_eV": "The Fermi level less the substrate's valence edge.", "work_of_separation_J_per_m2": "The energy to part the interface into two relaxed slabs, with the film still strained.", "shortest_distance_across_A": "The shortest distance between an atom of the substrate and one of the film.", "interface_dipole_eV": "How far joining raises the film's levels against the substrate's, from where a common vacuum level puts them."}, "search": ["the learned potential PET-MAD, with D3's dispersion, relaxed 32 placings of 2 pairs of endings, and has a work of separation of 1.02 J/m² for this one", "Na₂PtO₂ ends, before relaxing and in one cell of its face, in Na, O at 0.3 Å, Pt at 1.6 Å, O at 3.0 Å", "Nb₃Te₄ ends, before relaxing and in one cell of its face, in Nb, Te at 0.3 Å, Te at 1.5 Å, Nb at 1.9 Å"], "other_endings": ["in the same DFT with Nb₃Te₄ ending in Te, Te₂ at 0.6 Å, Nb at 1.1 Å, Nb₂ at 2.1 Å, which ranks 0.39 J/m² behind: electron barrier 2.41 eV, hole barrier 0.78 eV, dipole +1.85 eV and work of separation 0.47 J/m², with a bare work function of 4.69 eV for Nb₃Te₄ and Te–Na nearest across (its joined cell's furthest atom, of Nb, moved 0.31 Å)"], "bonding": "shortest distance across 2.09 Å (Nb–O, the film's atom first); contacts within 1.17 times their covalent radii and 0.7 Å of both atoms' shortest: Nb–O 2.6 per nm² at 2.09–2.14 Å, Te–Na 7.0 per nm² at 2.84–3.34 Å", "structure": {"cell_A": [[6.272, 9.078, 0.0], [-6.272, 9.078, 0.0], [0.0, 0.0, 50.4]], "symbols": "Na O Pt O Na Na O Pt O Na Na O Pt O Na Na O Pt O Na Na O Pt O Na Na O Pt O Na Na O Pt O Na Na O Pt O Na Na O Pt O Na Na O Pt O Na Na O Pt O Na Na O Pt O Na Na O Pt O Na Na O Pt O Na Na O Pt O Na Na O Pt O Na Na O Pt O Na Na O Pt O Na Na O Pt O Na Na O Pt O Na Na O Pt O Na Na O Pt O Na Na O Pt O Na Na O Pt O Na Na O Pt O Na Na O Pt O Na Na O Pt O Na Na O Pt O Na Na O Pt O Na Na O Pt O Na Na O Pt O Na Na O Pt O Na Te Te Te Nb Nb Nb Nb Te Te Te Nb Te Te Nb Te Te Te Nb Nb Nb Nb Te Te Te Nb Te Te Nb Te Te Te Nb Nb Nb Nb Te Te Te Nb Te Te Nb Te Te Te Nb Nb Nb Nb Te Te Te Nb Te Te Nb Te Te Te Nb Nb Nb Nb Te Te Te Nb Te Te Nb Te Te Te Nb Nb Nb Nb Te Te Te Nb Te Te Nb", "substrate_atoms": 160, "positions_from_the_learned_potential_A": [[-0.0, 9.09, 7.08], [-3.13, 6.82, 7.25], [-1.56, 6.81, 8.55], [-3.13, 6.81, 9.88], [3.13, 13.62, 10.26], [-1.56, 6.81, 11.61], [-1.57, 9.08, 11.97], [-3.14, 9.08, 13.29], [-1.57, 9.08, 14.62], [-1.57, 6.81, 14.94], [-0.0, 9.08, 16.32], [-3.14, 6.81, 16.64], [-1.57, 6.81, 17.97], [0.0, 6.83, 19.29], [3.12, 13.61, 19.59], [-1.57, 6.73, 20.88], [-1.69, 8.93, 21.53], [3.15, 13.53, 22.71], [-1.42, 4.3, 23.98], [-1.56, 6.56, 23.67], [-0.0, 13.63, 7.08], [-3.13, 11.36, 7.25], [-1.56, 11.35, 8.55], [-3.13, 11.35, 9.88], [-3.14, 9.08, 10.26], [-1.56, 11.35, 11.61], [-1.57, 13.62, 11.97], [-3.14, 13.62, 13.29], [-1.57, 13.62, 14.62], [-1.57, 11.35, 14.94], [-0.0, 13.62, 16.32], [-3.14, 11.35, 16.64], [-1.57, 11.35, 17.97], [0.0, 11.36, 19.29], [-3.15, 9.07, 19.69], [-1.56, 11.3, 20.94], [-1.6, 13.6, 21.37], [-3.16, 9.07, 22.93], [-1.52, 8.84, 24.2], [-1.46, 11.4, 23.85], [3.14, 4.55, 7.08], [0.0, 2.28, 7.25], [-4.7, 11.35, 8.55], [0.01, 2.27, 9.88], [6.27, 9.08, 10.26], [-4.7, 11.35, 11.61], [1.57, 4.54, 11.97], [0.0, 4.54, 13.29], [1.57, 4.54, 14.62], [-4.7, 11.35, 14.94], [-3.14, 13.62, 16.32], [0.0, 2.27, 16.64], [-4.7, 11.35, 17.97], [-3.13, 11.34, 19.29], [-6.26, 9.07, 19.64], [1.56, 2.35, 20.86], [1.6, 4.62, 21.28], [-0.02, 0.06, 22.8], [-4.79, 9.39, 24.26], [1.54, 2.48, 23.55], [3.14, 9.09, 7.08], [0.0, 6.82, 7.25], [1.57, 6.81, 8.55], [0.01, 6.81, 9.88], [-0.0, 4.54, 10.26], [1.57, 6.81, 11.61], [1.57, 9.08, 11.97], [0.0, 9.08, 13.29], [1.57, 9.08, 14.62], [1.57, 6.81, 14.94], [3.14, 9.08, 16.32], [-0.0, 6.81, 16.64], [1.57, 6.81, 17.97], [3.14, 6.83, 19.29], [0.0, 4.54, 19.56], [1.58, 6.86, 20.96], [1.48, 9.16, 21.35], [-0.0, 4.53, 22.55], [1.43, 4.71, 23.98], [1.58, 7.1, 24.11], [-3.14, 4.55, 7.08], [0.0, 11.36, 7.25], [1.57, 11.35, 8.55], [0.01, 11.35, 9.88], [-0.0, 9.08, 10.26], [1.57, 11.35, 11.61], [1.57, 13.62, 11.97], [-0.0, 13.62, 13.29], [1.57, 13.62, 14.62], [1.57, 11.35, 14.94], [3.14, 13.62, 16.32], [-0.0, 11.35, 16.64], [1.57, 11.35, 17.97], [3.14, 11.34, 19.29], [-0.0, 9.09, 19.61], [1.59, 11.39, 21.05], [1.63, 13.66, 21.38], [0.0, 9.08, 22.74], [1.62, 9.36, 23.91], [1.45, 11.5, 24.76], [-3.14, 9.09, 7.08], [0.0, 15.89, 7.25], [-4.7, 6.81, 8.55], [0.01, 15.89, 9.88], [-0.0, 13.62, 10.26], [-4.7, 6.81, 11.61], [-4.7, 9.08, 11.97], [0.0, 18.16, 13.29], [-4.7, 9.08, 14.62], [-4.7, 6.81, 14.94], [-3.14, 9.08, 16.32], [-0.0, 15.89, 16.64], [1.57, 15.89, 17.97], [-3.15, 6.83, 19.29], [0.03, 13.63, 19.64], [-4.71, 6.86, 21.07], [-4.64, 9.24, 21.55], [0.02, 13.65, 22.67], [1.56, 13.6, 23.98], [1.57, 15.76, 24.6], [-0.0, 0.01, 7.08], [3.14, 6.82, 7.25], [-1.56, 15.89, 8.55], [3.14, 6.81, 9.88], [3.13, 4.54, 10.26], [-1.56, 15.89, 11.61], [4.7, 9.08, 11.97], [3.14, 9.08, 13.29], [4.7, 9.08, 14.62], [-1.57, 15.89, 14.94], [-0.0, 18.16, 16.32], [3.14, 6.81, 16.64], [-1.57, 15.89, 17.97], [0.01, 15.9, 19.3], [-3.11, 13.64, 19.58], [-1.57, 15.86, 21.03], [4.81, 9.0, 21.39], [3.15, 4.64, 22.68], [-1.54, 13.72, 23.94], [4.65, 6.82, 24.58], [-0.0, 4.55, 7.08], [3.14, 11.36, 7.25], [-1.56, 2.27, 8.55], [3.14, 11.35, 9.88], [3.13, 9.08, 10.26], [-1.56, 2.27, 11.61], [-1.57, 4.54, 11.97], [3.14, 13.62, 13.29], [-1.57, 4.54, 14.62], [-1.57, 2.27, 14.94], [-0.0, 4.54, 16.32], [3.14, 11.35, 16.64], [4.7, 11.35, 17.97], [-0.01, 2.26, 19.29], [3.14, 9.09, 19.62], [4.7, 11.3, 21.0], [-1.59, 4.46, 21.3], [3.14, 9.11, 22.63], [4.63, 8.99, 23.98], [4.53, 11.18, 24.43], [4.13, 11.92, 43.32], [-0.63, 6.24, 43.02], [2.54, 8.48, 42.81], [1.99, 5.86, 42.04], [2.57, 13.07, 41.35], [-0.71, 3.91, 41.22], [1.88, 8.05, 40.08], [1.26, 5.37, 39.47], [4.64, 7.77, 39.59], [-2.27, 5.06, 39.22], [2.08, 12.72, 37.44], [1.91, 8.11, 37.1], [-1.96, 2.95, 35.91], [4.14, 7.42, 35.58], [2.13, 5.97, 33.91], [1.51, 12.31, 33.41], [-1.42, 5.63, 33.34], [-2.01, 2.96, 32.84], [0.61, 7.14, 31.89], [3.51, 6.94, 31.69], [-2.23, 5.07, 30.79], [3.46, 11.52, 30.15], [0.49, 4.81, 30.09], [2.01, 8.13, 29.7], [0.06, 6.73, 27.83], [-2.16, 5.35, 26.9], [2.48, 6.1, 26.7], [0.32, 4.59, 25.78], [-0.05, 17.97, 43.32], [1.46, 3.22, 43.02], [-1.64, 14.53, 42.81], [-2.19, 11.91, 42.04], [4.66, 10.05, 41.35], [-4.89, 9.96, 41.22], [-2.3, 14.11, 40.08], [-2.92, 11.43, 39.47], [0.46, 13.82, 39.59], [-0.18, 2.03, 39.22], [4.17, 9.69, 37.44], [-2.27, 14.16, 37.1], [-6.15, 9.0, 35.91], [-0.04, 13.47, 35.58], [-2.05, 12.03, 33.91], [3.6, 9.29, 33.41], [0.67, 2.6, 33.34], [-6.2, 9.01, 32.84], [2.7, 4.11, 31.89], [-0.67, 13.0, 31.69], [-0.16, 2.1, 30.77], [5.57, 8.51, 30.19], [-3.72, 10.88, 30.15], [-2.19, 14.17, 29.68], [1.94, 3.67, 27.88], [-0.23, 2.13, 27.14], [-2.1, 11.92, 26.55], [-4.18, 10.17, 26.04], [2.04, 14.95, 43.32], [-2.72, 9.27, 43.02], [0.45, 11.51, 42.81], [-0.1, 8.88, 42.04], [0.48, 16.1, 41.35], [-2.8, 6.94, 41.22], [-0.21, 11.08, 40.08], [-0.83, 8.4, 39.47], [2.55, 10.8, 39.59], [-4.36, 8.09, 39.22], [-0.01, 15.74, 37.44], [-0.18, 11.13, 37.1], [-4.06, 5.97, 35.91], [2.05, 10.44, 35.58], [0.04, 9.0, 33.91], [-0.58, 15.34, 33.41], [-3.52, 8.66, 33.34], [-4.11, 5.98, 32.84], [-1.48, 10.16, 31.89], [1.42, 9.97, 31.69], [-4.29, 8.12, 30.74], [1.39, 14.53, 30.19], [-1.53, 7.75, 30.15], [-0.09, 11.18, 29.7], [-2.07, 9.65, 28.14], [-4.36, 8.01, 27.63], [0.4, 9.26, 26.81], [-1.92, 8.06, 26.07]], "relaxed_positions_A": [[-0.0, 9.09, 7.08], [-3.13, 6.82, 7.25], [-1.56, 6.81, 8.55], [-3.13, 6.81, 9.88], [3.13, 13.62, 10.26], [-1.56, 6.81, 11.61], [-1.57, 9.08, 11.97], [-3.14, 9.08, 13.29], [-1.57, 9.08, 14.62], [-1.57, 6.81, 14.94], [0.0, 9.08, 16.32], [-3.14, 6.81, 16.64], [-1.57, 6.81, 17.97], [0.0, 6.82, 19.28], [3.08, 13.6, 19.56], [-1.57, 6.68, 20.91], [-1.62, 8.87, 21.52], [3.08, 13.52, 22.56], [-1.61, 4.12, 23.82], [-1.58, 6.38, 23.81], [-0.0, 13.63, 7.08], [-3.13, 11.36, 7.25], [-1.56, 11.35, 8.55], [-3.13, 11.35, 9.88], [-3.14, 9.08, 10.26], [-1.56, 11.35, 11.61], [-1.57, 13.62, 11.97], [-3.14, 13.62, 13.29], [-1.57, 13.62, 14.62], [-1.57, 11.35, 14.94], [0.0, 13.62, 16.32], [-3.14, 11.35, 16.64], [-1.57, 11.35, 17.97], [-0.0, 11.34, 19.29], [-3.12, 9.06, 19.71], [-1.56, 11.3, 20.96], [-1.7, 13.58, 21.31], [-3.06, 9.05, 22.94], [-1.43, 8.74, 24.19], [-1.44, 11.39, 23.85], [3.14, 4.55, 7.08], [0.0, 2.28, 7.25], [-4.7, 11.35, 8.55], [0.01, 2.27, 9.88], [6.27, 9.08, 10.26], [-4.7, 11.35, 11.61], [1.57, 4.54, 11.97], [0.0, 4.54, 13.29], [1.57, 4.54, 14.62], [-4.7, 11.35, 14.94], [-3.14, 13.62, 16.32], [0.0, 2.27, 16.64], [-4.7, 11.35, 17.97], [-3.13, 11.33, 19.29], [-6.2, 9.07, 19.68], [1.56, 2.37, 20.88], [1.52, 4.64, 21.29], [0.07, 0.08, 22.85], [-4.61, 9.43, 24.31], [1.48, 2.48, 23.62], [3.14, 9.09, 7.08], [0.0, 6.82, 7.25], [1.57, 6.81, 8.55], [0.01, 6.81, 9.88], [-0.0, 4.54, 10.26], [1.57, 6.81, 11.61], [1.57, 9.08, 11.97], [0.0, 9.08, 13.29], [1.57, 9.08, 14.62], [1.57, 6.81, 14.94], [3.14, 9.08, 16.32], [0.0, 6.81, 16.64], [1.57, 6.81, 17.97], [3.14, 6.84, 19.28], [-0.03, 4.53, 19.55], [1.58, 6.87, 21.02], [1.54, 9.18, 21.34], [-0.09, 4.47, 22.55], [1.39, 4.74, 23.98], [1.56, 7.24, 24.37], [-3.14, 4.55, 7.08], [0.0, 11.36, 7.25], [1.57, 11.35, 8.55], [0.01, 11.35, 9.88], [-0.0, 9.08, 10.26], [1.57, 11.35, 11.61], [1.57, 13.62, 11.97], [0.0, 13.62, 13.29], [1.57, 13.62, 14.62], [1.57, 11.35, 14.94], [3.14, 13.62, 16.32], [0.0, 11.35, 16.64], [1.57, 11.35, 17.97], [3.14, 11.32, 19.28], [-0.0, 9.07, 19.64], [1.58, 11.41, 21.06], [1.53, 13.69, 21.24], [0.07, 9.07, 22.73], [1.68, 9.43, 23.88], [1.42, 11.61, 24.81], [-3.14, 9.09, 7.08], [0.0, 15.89, 7.25], [-4.7, 6.81, 8.55], [0.01, 15.89, 9.88], [-0.0, 13.62, 10.26], [-4.7, 6.81, 11.61], [-4.7, 9.08, 11.97], [0.0, 18.16, 13.29], [-4.7, 9.08, 14.62], [-4.7, 6.81, 14.94], [-3.14, 9.08, 16.32], [0.0, 15.89, 16.64], [1.57, 15.89, 17.97], [-3.15, 6.82, 19.29], [-0.04, 13.63, 19.59], [-4.71, 6.87, 21.13], [-4.56, 9.27, 21.6], [-0.05, 13.65, 22.57], [1.52, 13.65, 23.84], [1.66, 15.63, 24.89], [-0.0, 0.01, 7.08], [3.14, 6.82, 7.25], [-1.56, 15.89, 8.55], [3.14, 6.81, 9.88], [3.13, 4.54, 10.26], [-1.56, 15.89, 11.61], [4.7, 9.08, 11.97], [3.14, 9.08, 13.29], [4.7, 9.08, 14.62], [-1.57, 15.89, 14.94], [0.0, 18.16, 16.32], [3.14, 6.81, 16.64], [-1.57, 15.89, 17.97], [0.01, 15.9, 19.29], [-3.18, 13.64, 19.57], [-1.57, 15.85, 21.04], [4.91, 8.97, 21.43], [3.08, 4.64, 22.65], [-1.59, 13.71, 23.88], [4.69, 6.81, 24.5], [-0.0, 4.55, 7.08], [3.14, 11.36, 7.25], [-1.56, 2.27, 8.55], [3.14, 11.35, 9.88], [3.13, 9.08, 10.26], [-1.56, 2.27, 11.61], [-1.57, 4.54, 11.97], [3.14, 13.62, 13.29], [-1.57, 4.54, 14.62], [-1.57, 2.27, 14.94], [0.0, 4.54, 16.32], [3.14, 11.35, 16.64], [4.7, 11.35, 17.97], [-0.0, 2.24, 19.28], [3.17, 9.08, 19.67], [4.69, 11.26, 21.07], [-1.6, 4.4, 21.22], [3.2, 9.13, 22.63], [4.69, 9.02, 23.99], [4.59, 11.12, 24.74], [4.36, 11.89, 43.43], [-0.39, 6.21, 43.13], [2.78, 8.45, 42.91], [2.23, 5.82, 42.15], [2.81, 13.04, 41.46], [-0.48, 3.88, 41.32], [2.11, 8.02, 40.19], [1.49, 5.34, 39.58], [4.88, 7.74, 39.7], [-2.03, 5.03, 39.32], [2.31, 12.68, 37.54], [2.14, 8.07, 37.21], [-1.73, 2.91, 36.01], [4.38, 7.38, 35.68], [2.36, 5.94, 34.01], [1.74, 12.28, 33.51], [-1.19, 5.6, 33.44], [-1.78, 2.92, 32.94], [0.84, 7.1, 31.99], [3.75, 6.91, 31.79], [-2.01, 5.03, 30.89], [3.7, 11.48, 30.27], [0.71, 4.77, 30.16], [2.24, 8.09, 29.81], [0.34, 6.77, 27.92], [-1.86, 5.29, 26.96], [2.79, 6.11, 26.77], [0.66, 4.56, 25.94], [0.18, 17.94, 43.43], [1.7, 3.18, 43.13], [-1.41, 14.5, 42.91], [-1.95, 11.87, 42.15], [4.9, 10.02, 41.46], [-4.66, 9.93, 41.32], [-2.07, 14.07, 40.19], [-2.69, 11.39, 39.58], [0.7, 13.79, 39.7], [0.06, 2.0, 39.32], [4.4, 9.66, 37.54], [-2.04, 14.12, 37.21], [-5.91, 8.97, 36.01], [0.19, 13.43, 35.68], [-1.82, 11.99, 34.01], [3.83, 9.25, 33.51], [0.9, 2.57, 33.44], [-5.96, 8.97, 32.94], [2.93, 4.08, 31.99], [-0.43, 12.96, 31.79], [0.08, 2.05, 30.86], [5.81, 8.47, 30.3], [-3.48, 10.83, 30.26], [-1.95, 14.13, 29.8], [2.33, 3.65, 27.96], [0.09, 2.1, 27.3], [-1.69, 11.98, 26.62], [-3.87, 10.28, 26.12], [2.27, 14.91, 43.43], [-2.48, 9.24, 43.13], [0.68, 11.47, 42.91], [0.14, 8.85, 42.15], [0.72, 16.07, 41.46], [-2.57, 6.9, 41.32], [0.02, 11.05, 40.19], [-0.6, 8.37, 39.58], [2.79, 10.76, 39.7], [-4.12, 8.05, 39.32], [0.22, 15.71, 37.54], [0.05, 11.1, 37.21], [-3.82, 5.94, 36.01], [2.28, 10.41, 35.68], [0.27, 8.97, 34.01], [-0.35, 15.31, 33.51], [-3.28, 8.62, 33.44], [-3.87, 5.95, 32.94], [-1.25, 10.13, 31.99], [1.66, 9.94, 31.79], [-4.06, 8.07, 30.84], [1.62, 14.49, 30.29], [-1.31, 7.72, 30.23], [0.15, 11.15, 29.82], [-1.8, 9.72, 28.18], [-4.03, 8.07, 27.65], [0.65, 9.29, 26.84], [-1.64, 8.01, 26.15]], "largest_force_eV_per_A": 0.064}, "run_times": ["structure search with the learned potential PET-MAD and D3 (244 atoms): 447 s on 16 vCPUs (AMD EPYC).", "r²SCAN+rVV10 potentials and edges of a bulk crystal in our DFT code (5 atoms): 5 s on 16 vCPUs (AMD EPYC).", "HSE06 band edges of a bulk crystal in our DFT code (5 atoms): 7 s on 16 vCPUs (AMD EPYC).", "r²SCAN+rVV10 relaxation of a slab in our DFT code, 5 runs (84 to 244 atoms): 118 to 4,063 s each on 16 vCPUs (AMD EPYC, Intel Xeon).", "r²SCAN+rVV10 single point of a slab in our DFT code, 2 runs (244 atoms): 680 to 2,122 s each on 60 vCPUs (AMD EPYC, Intel Xeon).", "r²SCAN+rVV10 single point of a slab in our DFT code, 3 runs (84 to 160 atoms): 102 to 138 s each on 16 vCPUs (AMD EPYC)."]}